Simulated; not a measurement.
{"formula": "TiNi6In", "space_group": "P4/mmm", "property": "Bader charges", "method": {"name": "r²SCAN, with Bader's analysis of the density", "program": "our DFT code", "known_error": "In our tests on over 100 crystals, our DFT code's and VASP's mean charges of an element differed by 0.01 e in the median, and by about 0.3 e at most, in perchlorates, where our DFT code's match a calculation with all the electrons."}, "notes": ["Sites are numbered by element in the order of the structure's list, and are given only where an element's atoms differ by 0.05 e or more.", "A Bader charge is not an oxidation state: in a salt it's usually smaller, and in an alloy it also counts how the atoms share the space.", "Our own script averages the atoms' charges, and gives any maximum of the density on a bond between two like atoms of a non-metal or metalloid to those atoms.", "Electrons between the atoms, as in an electride, count as an atom's unless the density has a maximum there."], "caution": "The crystal's structure or ground state is in some doubt; see the notes after the results.", "structure": {"cell": {"a": 3.64, "c": 7.232}, "sites": [["Ti", "1a", 0, 0, 0], ["Ni", "1c", 0.5, 0.5, 0], ["Ni", "1d", 0.5, 0.5, 0.5], ["Ni", "4i", 0, 0.5, 0.2382], ["In", "1b", 0, 0, 0.5]], "relaxed_in": "r²SCAN", "starting_structure": "a guess, made by putting other elements into another crystal's structure, and relaxing or resizing it with learned potentials"}, "values": {"mean_charges_e": {"Ti": 1.46, "Ni": -0.33, "In": 0.54}, "charges_of_unlike_sites_e": {"Ni1": -0.41, "Ni2": -0.21, "Ni3": -0.34}, "mean_basin_volumes_Å3": {"Ti": 8.8, "Ni": 12.2, "In": 14.0}}, "ground_state": {"method": "r²SCAN", "program": "our DFT code", "energy_above_hull_meV_per_atom": 25, "magnetic_order": "ferromagnetic", "kind_of_order_is_decided_in_this_method": false}, "notes_on_the_results": {"notes": ["The remaining notes are on the crystal's structure and ground state.", "The magnetic order is undecided, since the lowest states are too close to rank with confidence. DFT often gives a metal weak moments that the real one lacks, so this one's may not be real."]}, "run_times": {"this_property": ["Our DFT code, r²SCAN single point with Bader charges (8 atoms, 968 k-points, spin-polarised): 92 s on 4 vCPUs (AMD EPYC)."]}}